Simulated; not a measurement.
{"formula": "Hf2AlSn", "space_group": "P2_1/m", "property": "plasma frequency and Fermi velocity", "method": {"name": "r²SCAN", "program": "The DFT code and BoltzTraP2 26.3.1", "known_error": "In our tests on 28 metals, its plasma frequencies missed the measured ones by 13% in the median and were mostly too high, most of all in the magnets Fe and FeSn, at 1.7 and 2.6 times the measured."}, "notes": ["BoltzTraP2 interpolated the bands from 935 irreducible k-points. The sums over the Fermi surface are at 300 K, without spin–orbit coupling. The plasma frequency is Drude's, unscreened. All electrons are taken to have one mean free path λ, which isn't calculated. Correlations that make electrons heavier are left out."], "values": {"plasma_frequency_eV": 3.48, "rms_fermi_velocity_1e5_m_per_s": 4.7, "resistivity_times_mean_free_path_1e-16_ohm_m2": 20.0, "lowest_plasma_frequency_eV": 2.78, "highest_plasma_frequency_eV": 4.28, "resistivity_times_mean_free_path_along_best_axis_1e-16_ohm_m2": 12.9, "resistivity_times_mean_free_path_along_worst_axis_1e-16_ohm_m2": 32.6}, "structure": {"cell": {"a": 5.636, "b": 4.011, "c": 7.817, "beta": 110.72}, "sites": [["Hf", "2e", 0.2437, 0.25, 0.4337], ["Hf", "2e", 0.6903, 0.25, 0.9183], ["Al", "2e", 0.6307, 0.25, 0.2936], ["Sn", "2e", 0.1107, 0.25, 0.7902]], "relaxed_in": "r²SCAN", "starting_structure": "a guess, made by putting other elements into a known structure and scaling its cell"}, "ground_state": {"method": "r²SCAN", "program": "dft", "energy_above_hull_meV_per_atom": 109, "magnetic_order": "none"}, "notes_on_the_results": {"notes": ["The plasma frequency is 4.28 eV along b, 3.20 at 3° from a and 2.78 at 3° from the normal to the ab plane, with a root mean square of 3.48. On their own k-mesh, these sums have 0.43 states per eV and atom at the Fermi level.", "The resistivity times λ is 12.9 × 10⁻¹⁶ Ω m² along b, 24.1 at 3° from a and 32.6 at 3° from the normal to the ab plane, with a harmonic mean of 20.0."]}, "run_times": {"this_property": ["r²SCAN single point with band energies, 5 runs (8 atoms, 270 k-points): from 12 s (bands at 143 k-points) to 24 s (bands at 935 k-points) on 16 vCPUs (AMD EPYC), summing to 90 s.", "BoltzTraP2, band interpolation and Boltzmann transport, 3 runs (8 atoms, 5 bands): from 3 s (143 irreducible k-points) to 5 s (935 irreducible k-points) on 4 vCPUs (AMD EPYC), summing to 12 s.", "Together these used 25 vCPU-minutes."]}}